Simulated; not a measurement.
{"formula": "AgSb5O13", "space_group": "Cmcm", "property": "effective masses", "method": {"name": "r²SCAN without spin–orbit coupling or phonons, as the bare bands' conductivity masses, averaged over each edge's carriers at 300 K", "program": "The DFT code and BoltzTraP2 26.3.1"}, "notes": ["A carrier's mass is the harmonic mean over directions.", "The distance to the next band is the least at one k-point, among the states within 0.1 eV of the edge.", "Spin–orbit coupling on its heavy atoms can change the masses markedly.", "Coordinates of k are in the reciprocal axes of the conventional cell.", "The remaining notes are on the crystal's structure and ground state.", "r²SCAN puts Cu's and Ag's filled d levels too high, so such a compound's gap is typically 0.8 to 1.5 eV too narrow, and can close.", "With spin–orbit coupling a gap in r²SCAN is usually too narrow, so it needn't be nearer the real one than the gap without."], "caution": "Some of these results are doubtful; see the notes after them.", "values": {"electron_mass_mₑ": 0.3, "electron_masses_by_direction_mₑ": {"along b": 0.28, "along a": 0.3, "along c": 0.31}, "electron_density_of_states_mass_mₑ": 0.29, "effective_density_of_conduction_states_at_300_K_per_cm3": 3.9e+18, "conduction_bottom_at": "Γ", "distance_to_the_next_conduction_band_eV": 0.7, "hole_mass_mₑ": 13, "hole_masses_by_direction_mₑ": {"along c": 6.8, "along a": 20, "along b": 26}, "hole_density_of_states_mass_mₑ": 16, "effective_density_of_valence_states_at_300_K_per_cm3": 1.6e+21, "valence_top_at": "zone-boundary point k = (0.5, 0.5, 0)", "distance_to_the_next_valence_band_eV": 0.0}, "structure": {"cell": {"a": 6.605, "b": 8.915, "c": 16.584}, "sites": [["Ag", "4c", 0, 0.1311, 0.25], ["Sb", "4a", 0, 0, 0], ["Sb", "8f", 0, 0.232, 0.6395], ["Sb", "8f", 0, 0.3853, 0.0794], ["O", "4c", 0, 0.8266, 0.25], ["O", "8e", 0.3105, 0, 0], ["O", "8f", 0, 0.0138, 0.6148], ["O", "8f", 0, 0.2261, 0.5103], ["O", "8f", 0, 0.4466, 0.6526], ["O", "16h", 0.2023, 0.27, 0.1352]], "relaxed_in": "r²SCAN", "starting_structure": "a guess, made by putting other elements into another crystal's structure, and relaxing or resizing it with learned potentials"}, "ground_state": {"method": "r²SCAN", "program": "dft", "energy_above_hull_meV_per_atom": 0, "magnetic_order": "none"}, "notes_on_the_results": {"notes": ["The gap of these bands, 0.97 eV, is well under HSE06's with spin–orbit coupling, 2.06, so a light band's mass is probably too light.", "The remaining notes are on the crystal's structure and ground state.", "The ground state's band edges weren't searched for again with spin–orbit coupling, so its gap with that may be too wide."], "on_the_method": {"known_error": "We have no test on bands as narrow as its holes', whose masses depend strongly on the functional, and whose real carriers often hop as small polarons."}}, "run_times": {"this_property": ["r²SCAN single point with band energies, 6 runs (38 atoms, 48 k-points): from 18 s (bands at 32 k-points) to 82 s (bands at 320 k-points) on 16 vCPUs (AMD EPYC), summing to 4.8 min.", "BoltzTraP2, band interpolation and Boltzmann transport (38 atoms, 10 bands, 361 irreducible k-points): 9 s on 4 vCPUs (Intel Xeon).", "Together these used 77 vCPU-minutes."]}}